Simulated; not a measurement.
{"material": "Fm-3m ZrB₁₂(110) on F-43m InAs(110)", "family": "metals on semiconductors and insulators", "design": {"substrate": "InAs", "film": "ZrB12", "fit": 1}, "method": "One abrupt interface between two stoichiometric slabs in vacuum, at 0 K, with the film strained to the substrate. Indices are on the axes of each space group's standard setting. Each crystal was relaxed beforehand in r²SCAN+rVV10 in VASP. The learned potential PET-MAD ranked its faces and endings, and with D3 chose the arrangement, and but for magnetic metals and some other magnets set the film's thinning and inner displacements and each slab's far face, which DFT holds as they are. r²SCAN+rVV10 in our DFT code (PAW, 480 eV, dipole correction) relaxed up to 6 Å on each side of the interface, and the same atoms of each slab alone, for up to three pairs of endings. The values are those of the pair with the highest work of separation less the cost of its two cuts, which is the potential's less what the bare slabs gain in DFT. Band edges are those of the unstrained bulk crystals in HSE06, plus any spin–orbit shift from r²SCAN in VASP, lined up by the atoms' potentials in each slab's middle, and followed to the interface along any field there.", "check_against_measurements": {"summary": "The barriers were compared with published measurements on 249 pairs, whatever face was measured and with a pair's two barriers related by its measured gap, and were 0.45 eV off for electrons and 0.53 for holes (root mean square), with the largest misses on wide gaps. Their differences between two substrates under one metal beat predicting none, though for electrons only narrowly without the gaps of over 5 eV, but those between two metals on one substrate didn't: they were 0.44 eV off against 0.38, though 70% of those measured at 0.2 eV or more had the right sign. The works were compared with those of 62 pairs, mostly from liquid drops on ceramics or glass and then raised by 28% (the median by which the solid metals' calculated surface energies exceed their liquids' measured surface tensions), and were 0.76 J/m² too high on average, most of all on nitrides, SiC and diamond, and their differences were worse than predicting none (1.04 against 0.54 J/m²). The dipole is unchecked. Where two metals' barriers were calculated to differ by 0.65 eV or more, the measured difference was typically a third of that, so a ranking of metals is the calculation's, and may not hold in real contacts. The 25 electron barriers that were calculated at 0.6 eV or less, with 1.5 eV or more for holes, were 0.5 eV too low on average. About a fifth of the library was added after this comparison: most of its magnets, ordered alloys and semimetals, every crystal of over 24 atoms, and those with Pr, Nd or a noble gas. Eleven electron barriers with those metals, seven of them Cr's, were then 0.77 eV off, or 0.43 without Cr on BN, which was 2.2 eV too low. Three more were stopped unfinished.", "properties": {"electron barrier": {"bar": "missed, with an error in a change of substrate of 0.63 eV, against a bar of 0.40 and 1.31 for predicting no change", "least_change_taken_as_resolved": "0.65 eV"}, "hole barrier": {"bar": "missed, with an error in a change of substrate of 0.80 eV, against a bar of 0.40 and 1.71 for predicting no change", "least_change_taken_as_resolved": "0.8 eV"}}, "failed": {"a barrier's change between two metals on one substrate": "an error of 0.44 eV, against a bar of 0.40 and 0.38 for predicting no change", "work of separation": "an error in a change of 1.04 J/m², against a bar of 0.45 and 0.54 for predicting no change"}}, "known_limit": "Against measurements of liquid metals on crystals with a gap, this method's works of separation did worse than predicting no change. They are those of ideal, clean faces, and can be many times the measured ones, above all on diamond, SiC and nitrides. Our DFT code often warns that a k-mesh, which is shifted off Γ, lacks the crystal's symmetry. For 107 bulk crystals with that warning, the HSE06 gaps were within 0.1 eV of VASP's. Its effect on the slabs is untested.", "warnings": ["Nothing tests how far the two crystals would react in time, or whether this interface could be grown. Other faces, endings or oxygen contents can give very different values."], "caution": "Some of these results are doubtful; see the notes after them.", "substrate": {"formula": "InAs", "space_group": "F-43m", "lattice_lengths_A": [6.088, 6.088, 6.088], "face": "(110)", "cells_in_the_ending": 1, "outer_planes_before_relaxing": "InAs, InAs at 2.2 Å", "on_the_relaxed_bare_face": "each element's outermost atom lies at a depth of 0.0 Å for As and 0.7 Å for In", "hse06_gap_eV": 0.29, "r2scan_rvv10_gap_without_spin_orbit_coupling_eV": 0.12, "spin_orbit_coupling_included": true, "bare_ionisation_energy_eV": 5.13, "bare_electron_affinity_eV": 4.84}, "film": {"formula": "ZrB12", "space_group": "Fm-3m", "lattice_lengths_A": [7.388, 7.388, 7.388], "face": "(110)", "cells_in_the_ending": 1, "outer_planes_before_relaxing": "B₅, B₅ at 0.9 Å, ZrB₂ at 1.8 Å, B₅ at 2.6 Å", "on_the_relaxed_bare_face": "each element's outermost atom lies at a depth of 0.0 Å for B and 1.8 Å for Zr", "note": "The lattice lengths are the unstrained crystal's, and the bare levels the strained film's.", "bare_work_function_eV": 5.17}, "fit": "2 cells of ZrB₁₂(110) on 3 of InAs(110), with [001] along [1-1-2], in 78.6 Å² and 170 atoms; the film is strained by +0.9% and +0.9% in the plane and −0.1% along its normal", "values": {"electron_barrier_eV": -0.42, "hole_barrier_eV": 0.71, "work_of_separation_J_per_m2": 1.59, "shortest_distance_across_A": 2.04, "interface_dipole_eV": 0.76}, "standard_errors": {"work_of_separation_J_per_m2": 0.01, "electron_barrier_eV": 0.46, "hole_barrier_eV": 0.46, "interface_dipole_eV": 0.49, "shortest_distance_across_A": 0.03}, "definitions": {"electron_barrier_eV": "The substrate's conduction edge less the Fermi level.", "hole_barrier_eV": "The Fermi level less the substrate's valence edge.", "work_of_separation_J_per_m2": "The energy to part the interface into two relaxed slabs, with the film still strained.", "shortest_distance_across_A": "The shortest distance between an atom of the substrate and one of the film.", "interface_dipole_eV": "How far joining raises the film's levels against the substrate's, from where a common vacuum level puts them.", "standard_errors": "Rough allowances for tied endings, a field in a slab, charge in r²SCAN's bands or a semimetal's gap on the k-mesh. They aren't statistical, and leave out the method's own error."}, "search": ["the learned potential PET-MAD, with D3's dispersion, relaxed 30 placings of 3 pairs of endings, and has a work of separation of 1.76 J/m² for this one", "InAs ends, before relaxing and in one cell of its face, in InAs, InAs at 2.2 Å", "ZrB₁₂ ends, before relaxing and in one cell of its face, in B₅, B₅ at 0.9 Å, ZrB₂ at 1.8 Å, B₅ at 2.6 Å"], "other_endings": ["in the same DFT with ZrB₁₂ ending in ZrB₂, B₅ at 0.9 Å, B₅ at 1.7 Å, ZrB₂ at 2.6 Å, which ranks 0.06 J/m² behind: electron barrier −0.78 eV, hole barrier 1.07 eV, dipole +0.26 eV and work of separation 1.58 J/m², with a bare work function of 4.32 eV for ZrB₁₂ and B–As nearest across (its joined cell's furthest atom, of In, moved 2.17 Å; less sure, for charge in r²SCAN's own bands, a negative barrier and a rearranged joined cell)", "in the same DFT with ZrB₁₂ ending in B₅, ZrB₂ at 0.9 Å, B₅ at 1.8 Å, B₅ at 2.6 Å, which ranks 0.35 J/m² behind: electron barrier −0.49 eV, hole barrier 0.78 eV, dipole +0.38 eV and work of separation 1.51 J/m², with a bare work function of 4.72 eV for ZrB₁₂ and B–As nearest across (its joined cell's furthest atom, of B, moved 1.18 Å; less sure, for charge in r²SCAN's own bands, a negative barrier, a rearranged bare slab and the start of a reaction or of mixing)", "another pair of endings ties with the first, in this ranking or in the potential's alone, so its values could have come first"], "bonding": "shortest distance across 2.04 Å (B–As, the film's atom first); contacts within 1.17 times their covalent radii and 0.7 Å of both atoms' shortest: B–As 6.4 per nm² at 2.04–2.32 Å, B–In 3.8 per nm² at 2.27–2.37 Å", "structure": {"cell_A": [[4.305, 6.088, 0.0], [-8.609, 6.088, 0.0], [0.0, 0.0, 46.08]], "symbols": "In As In As In As In As In As In As In As In As In As In As In As In As In As In As In As In As In As In As In As In As In As In As In As In As In As In As In As In As In As In As In As In As In As Zr B B B B B B B B B B B B Zr B B B B B B B B B B B B Zr B B B B B B B B B B B B Zr B B B B B B B B B B B B Zr B B B B B B B B B B B B Zr B B B B B B B B B B B B Zr B B B B B B B B B B B B Zr B B B B B B B B B B B B", "substrate_atoms": 66, "positions_from_the_learned_potential_A": [[-4.3, 6.52, 7.35], [-2.15, 7.81, 6.62], [-2.14, 9.12, 8.93], [-4.3, 10.64, 9.05], [-4.3, 6.11, 11.21], [-2.15, 7.64, 11.15], [-2.15, 9.13, 13.32], [-4.3, 10.65, 13.32], [-4.3, 6.09, 15.48], [-2.15, 7.61, 15.48], [-2.15, 9.13, 17.63], [-4.3, 4.57, 17.63], [-4.3, 6.09, 19.78], [-2.15, 7.61, 19.78], [-2.15, 9.13, 21.93], [-4.3, 10.65, 21.93], [-4.29, 6.12, 24.03], [-2.14, 7.62, 24.09], [-2.08, 9.22, 26.18], [-4.28, 10.64, 26.12], [-4.24, 6.24, 28.25], [-1.98, 7.55, 28.27], [0.0, 0.43, 7.35], [-6.45, 7.81, 6.62], [-6.45, 9.12, 8.93], [0.01, 4.55, 9.05], [0.0, 0.02, 11.21], [-6.45, 7.64, 11.15], [-6.46, 9.13, 13.32], [0.0, 4.57, 13.32], [-4.3, 12.18, 15.48], [-6.46, 7.61, 15.48], [2.15, 3.04, 17.63], [-4.3, 10.65, 17.63], [0.0, 0.0, 19.78], [-6.46, 7.61, 19.78], [2.15, 3.04, 21.93], [0.0, 4.57, 21.93], [-0.01, 0.05, 24.03], [-6.45, 7.62, 24.12], [2.12, 3.1, 26.23], [-0.12, 4.45, 26.11], [-4.28, 11.85, 28.44], [-5.9, 8.38, 28.7], [0.0, 6.52, 7.35], [-2.15, 1.72, 6.62], [-2.14, 3.03, 8.93], [-4.3, 4.55, 9.05], [0.0, 6.11, 11.21], [-2.15, 1.55, 11.15], [-2.15, 3.04, 13.32], [-4.3, 4.57, 13.32], [-0.0, 6.09, 15.48], [2.15, 7.61, 15.48], [-2.15, 3.04, 17.63], [-0.0, 4.57, 17.63], [0.0, 6.09, 19.78], [2.15, 7.61, 19.78], [-2.15, 3.04, 21.93], [-4.3, 4.57, 21.93], [-0.02, 6.1, 24.06], [2.12, 7.61, 24.1], [-2.25, 2.95, 26.32], [-4.29, 4.63, 26.19], [0.2, 5.5, 28.44], [2.15, 7.33, 28.33], [-0.86, 9.68, 39.41], [-4.48, 7.67, 39.46], [-5.83, 8.63, 39.37], [-2.71, 10.99, 38.89], [1.22, 1.89, 39.05], [-2.9, 8.08, 38.98], [2.88, 4.23, 39.05], [-4.33, 6.05, 38.98], [-7.36, 6.44, 38.19], [-2.97, 9.53, 38.03], [-4.28, 10.8, 38.19], [-5.73, 5.64, 38.03], [-2.65, 6.38, 38.14], [-4.96, 8.01, 36.94], [4.24, 6.08, 37.1], [-1.47, 10.11, 37.14], [-2.79, 6.48, 36.41], [-2.89, 9.52, 36.27], [-7.15, 6.56, 36.34], [-5.69, 5.56, 36.27], [-4.32, 10.56, 36.34], [-2.85, 8.03, 35.48], [-7.14, 8.01, 35.48], [-4.28, 6.02, 35.48], [-5.69, 10.07, 35.48], [-2.86, 11.1, 35.43], [-0.76, 9.59, 34.78], [-4.28, 7.53, 34.54], [-5.69, 8.53, 34.55], [-2.73, 10.99, 33.68], [-7.18, 7.94, 33.75], [-2.84, 8.1, 33.66], [-5.63, 10.14, 33.75], [-4.33, 5.99, 33.64], [-7.3, 6.45, 32.9], [-3.02, 9.53, 32.7], [-4.29, 10.74, 32.89], [-5.75, 5.65, 32.68], [-2.93, 6.61, 32.75], [-5.11, 8.13, 32.25], [-4.24, 12.09, 31.61], [-1.42, 10.02, 32.2], [-3.07, 6.73, 31.06], [-2.57, 9.7, 30.89], [-6.88, 6.55, 31.2], [-5.75, 5.1, 30.89], [-4.26, 10.32, 31.17], [-2.55, 8.13, 30.18], [-7.04, 8.1, 30.39], [-4.13, 5.25, 30.35], [-5.75, 9.84, 30.33], [-3.13, 11.29, 30.3], [3.44, 6.64, 39.41], [-0.17, 4.63, 39.46], [-1.52, 5.59, 39.37], [1.6, 7.95, 38.89], [-3.08, 4.93, 39.05], [1.4, 5.03, 38.98], [-1.43, 7.28, 39.05], [-0.03, 3.01, 38.98], [-3.05, 3.4, 38.19], [1.33, 6.49, 38.03], [0.03, 7.76, 38.19], [-1.42, 2.6, 38.03], [1.66, 3.33, 38.14], [-0.65, 4.97, 36.94], [-0.07, 9.12, 37.1], [2.83, 7.07, 37.14], [1.51, 3.44, 36.41], [1.41, 6.48, 36.27], [-2.84, 3.52, 36.34], [-1.39, 2.52, 36.27], [-0.02, 7.52, 36.34], [1.45, 4.99, 35.48], [-2.84, 4.97, 35.48], [0.03, 2.97, 35.48], [-1.38, 7.03, 35.48], [1.44, 8.05, 35.43], [3.61, 6.53, 34.77], [0.03, 4.49, 34.54], [-1.38, 5.48, 34.59], [1.31, 8.16, 33.67], [-2.77, 5.02, 33.6], [1.55, 5.07, 33.74], [-1.39, 6.97, 33.62], [-0.01, 2.88, 33.74], [-2.66, 3.54, 32.69], [1.67, 6.58, 32.91], [0.05, 7.35, 32.73], [-1.39, 2.29, 32.88], [1.5, 3.45, 32.98], [-0.43, 4.86, 32.19], [0.03, 9.03, 32.16], [2.91, 7.05, 31.6], [1.54, 3.42, 31.34], [1.34, 6.39, 31.17], [-3.02, 3.54, 30.93], [-1.39, 2.72, 31.12], [-0.03, 7.54, 30.97], [1.33, 4.79, 30.39], [-2.54, 5.25, 30.34], [0.15, 3.18, 30.47], [-1.45, 6.74, 30.27], [1.71, 7.87, 30.26]], "relaxed_positions_A": [[-4.3, 6.52, 7.35], [-2.15, 7.81, 6.62], [-2.14, 9.12, 8.93], [-4.3, 10.64, 9.05], [-4.3, 6.11, 11.21], [-2.15, 7.64, 11.15], [-2.15, 9.13, 13.32], [-4.3, 10.65, 13.32], [-4.3, 6.09, 15.48], [-2.15, 7.61, 15.48], [-2.15, 9.13, 17.63], [-4.3, 4.57, 17.63], [-4.3, 6.09, 19.78], [-2.15, 7.61, 19.78], [-2.15, 9.13, 21.93], [-4.3, 10.65, 21.93], [-4.3, 6.13, 24.03], [-2.15, 7.65, 24.11], [-2.14, 9.24, 26.22], [-4.34, 10.66, 26.15], [-4.25, 6.15, 28.26], [-2.08, 7.59, 28.31], [0.0, 0.43, 7.35], [-6.45, 7.81, 6.62], [-6.45, 9.12, 8.93], [0.01, 4.55, 9.05], [0.0, 0.02, 11.21], [-6.45, 7.64, 11.15], [-6.46, 9.13, 13.32], [0.0, 4.57, 13.32], [-4.3, 12.18, 15.48], [-6.46, 7.61, 15.48], [2.15, 3.04, 17.63], [-4.3, 10.65, 17.63], [0.0, 0.0, 19.78], [-6.46, 7.61, 19.78], [2.15, 3.04, 21.93], [0.0, 4.57, 21.93], [-0.02, 0.04, 24.05], [-6.47, 7.62, 24.11], [2.06, 3.12, 26.22], [-0.16, 4.48, 26.16], [-4.27, 11.87, 28.48], [-5.96, 8.29, 28.67], [0.0, 6.52, 7.35], [-2.15, 1.72, 6.62], [-2.14, 3.03, 8.93], [-4.3, 4.55, 9.05], [0.0, 6.11, 11.21], [-2.15, 1.55, 11.15], [-2.15, 3.04, 13.32], [-4.3, 4.57, 13.32], [0.0, 6.09, 15.48], [2.15, 7.61, 15.48], [-2.15, 3.04, 17.63], [0.0, 4.57, 17.63], [0.0, 6.09, 19.78], [2.15, 7.61, 19.78], [-2.15, 3.04, 21.93], [-4.3, 4.57, 21.93], [-0.04, 6.09, 24.08], [2.11, 7.61, 24.1], [-2.28, 2.93, 26.33], [-4.31, 4.62, 26.15], [0.16, 5.49, 28.53], [2.11, 7.34, 28.35], [-0.81, 9.68, 39.48], [-4.42, 7.67, 39.53], [-5.77, 8.63, 39.44], [-2.65, 10.99, 38.96], [1.27, 1.88, 39.12], [-2.85, 8.07, 39.05], [2.93, 4.23, 39.12], [-4.28, 6.05, 39.05], [-7.3, 6.44, 38.26], [-2.92, 9.53, 38.1], [-4.22, 10.8, 38.26], [-5.67, 5.64, 38.1], [-2.59, 6.37, 38.21], [-4.9, 8.01, 37.01], [4.29, 6.07, 37.17], [-1.42, 10.11, 37.21], [-2.74, 6.48, 36.48], [-2.84, 9.52, 36.34], [-7.09, 6.56, 36.41], [-5.64, 5.56, 36.34], [-4.27, 10.56, 36.41], [-2.8, 8.03, 35.55], [-7.09, 8.01, 35.55], [-4.22, 6.01, 35.55], [-5.63, 10.07, 35.55], [-2.81, 11.09, 35.5], [-0.62, 9.53, 34.74], [-4.25, 7.54, 34.63], [-5.65, 8.53, 34.6], [-2.72, 11.02, 33.78], [-7.14, 7.93, 33.82], [-2.81, 8.07, 33.73], [-5.58, 10.15, 33.82], [-4.26, 6.02, 33.7], [-7.24, 6.44, 32.97], [-2.91, 9.54, 32.8], [-4.23, 10.71, 32.94], [-5.69, 5.6, 32.75], [-2.81, 6.56, 32.83], [-4.98, 8.09, 32.3], [-4.18, 12.08, 31.65], [-1.34, 9.99, 32.17], [-3.01, 6.69, 31.13], [-2.53, 9.67, 30.95], [-6.8, 6.53, 31.28], [-5.68, 5.11, 30.95], [-4.22, 10.31, 31.21], [-2.57, 8.12, 30.25], [-6.89, 8.08, 30.47], [-4.07, 5.27, 30.38], [-5.68, 9.75, 30.36], [-3.08, 11.29, 30.33], [3.49, 6.64, 39.48], [-0.12, 4.62, 39.53], [-1.47, 5.58, 39.44], [1.65, 7.94, 38.96], [-3.03, 4.93, 39.12], [1.46, 5.03, 39.05], [-1.37, 7.27, 39.12], [0.03, 3.0, 39.05], [-3.0, 3.4, 38.26], [1.39, 6.48, 38.1], [0.08, 7.75, 38.26], [-1.37, 2.59, 38.1], [1.71, 3.33, 38.21], [-0.6, 4.96, 37.01], [-0.01, 9.12, 37.17], [2.89, 7.07, 37.21], [1.57, 3.43, 36.48], [1.47, 6.48, 36.34], [-2.79, 3.52, 36.41], [-1.34, 2.52, 36.34], [0.04, 7.51, 36.41], [1.51, 4.99, 35.55], [-2.78, 4.96, 35.55], [0.08, 2.97, 35.55], [-1.33, 7.02, 35.55], [1.5, 8.05, 35.5], [3.64, 6.54, 34.79], [0.08, 4.49, 34.61], [-1.33, 5.48, 34.63], [1.46, 8.09, 33.76], [-2.77, 4.98, 33.71], [1.58, 5.06, 33.79], [-1.33, 7.02, 33.73], [0.04, 2.89, 33.79], [-2.7, 3.51, 32.83], [1.68, 6.54, 32.93], [0.09, 7.44, 32.87], [-1.32, 2.33, 32.9], [1.57, 3.43, 33.04], [-0.51, 4.94, 32.27], [0.08, 9.02, 32.03], [2.98, 7.03, 31.63], [1.62, 3.38, 31.4], [1.45, 6.32, 31.16], [-2.87, 3.57, 31.03], [-1.27, 2.69, 31.1], [0.03, 7.41, 31.08], [1.37, 4.73, 30.42], [-2.48, 5.24, 30.37], [0.24, 3.23, 30.48], [-1.42, 6.7, 30.35], [1.74, 7.87, 30.33]], "largest_force_eV_per_A": 0.075}, "notes_on_the_results": {"warnings": ["r²SCAN all but closes InAs's gap, so its edges are less sure.", "The Fermi level has reached r²SCAN's own conduction band, whose carriers hold it back, so the barriers are less sure. The edges are read just behind the relaxed atoms.", "A negative barrier's size isn't reliable, since the edges were corrected after the charge had settled, and the k-mesh misses the band's extremum. It means that there is little or no barrier, and that the other is about the gap."]}, "run_times": ["structure search with the learned potential PET-MAD and D3 (170 atoms): 375 s on 16 vCPUs (Intel Xeon).", "r²SCAN+rVV10 potentials and edges of a bulk crystal in our DFT code (2 atoms): 4 s on 16 vCPUs (AMD EPYC).", "HSE06 band edges of a bulk crystal in our DFT code (2 atoms): 6 s on 16 vCPUs (AMD EPYC).", "r²SCAN+rVV10 relaxation of a slab in our DFT code, 7 runs (66 to 170 atoms): 52 to 724 s each on 16 vCPUs (AMD EPYC).", "r²SCAN+rVV10 single point of a slab in our DFT code, 7 runs (66 to 170 atoms): 34 to 370 s each on 16 vCPUs (AMD EPYC, Intel Xeon)."]}